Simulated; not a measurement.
{"material": "Pnma TcP₃(100) on Pnma SrCaSi(100)", "family": "junctions of semiconductors and insulators", "design": {"substrate": "SrCaSi", "film": "TcP3", "fit": 1}, "method": "One abrupt interface between two stoichiometric slabs in vacuum, at 0 K, with the film strained to the substrate. Indices are on the axes of each space group's standard setting. Each crystal was relaxed beforehand in r²SCAN+rVV10 in VASP. The learned potential PET-MAD ranked its faces and endings, and with D3 chose the arrangement, and but for magnetic metals and some other magnets set the film's thinning and inner displacements and each slab's far face, which DFT holds as they are. r²SCAN+rVV10 in our DFT code (PAW, 480 eV, dipole correction) relaxed up to 6 Å on each side of the interface, and the same atoms of each slab alone, for up to three pairs of endings. The values are those of the pair with the highest work of separation less the cost of its two cuts, which is the potential's less what the bare slabs gain in DFT. Band edges are those of the unstrained bulk crystals in HSE06, plus any spin–orbit shift from r²SCAN in VASP, lined up by the atoms' potentials in each slab's middle, and followed to the interface along any field there.", "check_against_measurements": {"summary": "The valence offsets were compared with published measurements on 103 pairs, whatever face was measured, and the conduction offsets on 40, many of them derived from measured gaps. They were 0.91 and 0.93 eV off (root mean square). Half of the valence offsets were within 0.38 eV, but 19 missed by over 1 eV, and the worst by 3.9 eV. Sorted afterwards, those with a face that is said to be made neutral by a partly filled plane, or with a warning of a field, did no better than predicting no change, and those with a gap of over 6 eV were about 1.2 eV off. The work and the dipole are unchecked. About a fifth of the library was added after this comparison: most of its magnets, ordered alloys and semimetals, every crystal of over 24 atoms, and those with Pr, Nd or a noble gas.", "properties": {"valence offset": {"bar": "missed, with a mean error in a change of 0.92 eV, against a bar of 0.35 and 1.76 for predicting no change", "least_change_taken_as_resolved": "0.95 eV"}, "conduction offset": {"bar": "missed, with a mean error in a change of 0.70 eV, against a bar of 0.35 and 1.42 for predicting no change", "least_change_taken_as_resolved": "0.95 eV"}}}, "warnings": ["Nothing tests how far the two crystals would react in time, or whether this interface could be grown. Other faces, endings or oxygen contents can give very different values."], "caution": "Some of these results are doubtful; see the notes after them.", "substrate": {"formula": "SrCaSi", "space_group": "Pnma", "lattice_lengths_A": [8.066, 4.911, 9.105], "face": "(100)", "cells_in_the_ending": 1, "outer_planes_before_relaxing": "Sr, Ca at 1.0 Å, Si₂ at 1.8 Å, Ca at 2.7 Å", "on_the_relaxed_bare_face": "each element's outermost atom lies at a depth of 0.0 Å for Sr, 0.6 Å for Ca and 1.3 Å for Si", "hse06_gap_eV": 0.84, "r2scan_rvv10_gap_without_spin_orbit_coupling_eV": 0.67, "spin_orbit_coupling_included": true, "bare_ionisation_energy_eV": 2.45, "bare_electron_affinity_eV": 1.61}, "film": {"formula": "TcP3", "space_group": "Pnma", "lattice_lengths_A": [15.343, 3.106, 5.129], "face": "(100)", "cells_in_the_ending": 1, "outer_planes_before_relaxing": "P, Tc at 0.9 Å, P at 1.4 Å, P at 3.0 Å", "on_the_relaxed_bare_face": "each element's outermost atom lies at a depth of 0.0 Å for P and 1.1 Å for Tc", "note": "The lattice lengths are the unstrained crystal's, and the bare levels the strained film's.", "hse06_gap_eV": 0.95, "r2scan_rvv10_gap_without_spin_orbit_coupling_eV": 0.52, "spin_orbit_coupling_included": true, "bare_ionisation_energy_eV": 5.45, "bare_electron_affinity_eV": 4.5}, "fit": "3 cells of TcP₃(100) on 1 of SrCaSi(100), with [001] along [010], in 44.7 Å² and 108 atoms; the film is strained by −2.3% and −4.3% in the plane and +1.8% along its normal", "values": {"valence_offset_eV": -0.21, "conduction_offset_eV": -0.1, "work_of_separation_J_per_m2": 1.36, "shortest_distance_across_A": 2.29, "interface_dipole_eV": 2.78, "alignment": "between types I and II, as the two conduction edges are nearly level"}, "standard_errors": {}, "definitions": {"valence_offset_eV": "The film's valence edge less the substrate's.", "conduction_offset_eV": "The film's conduction edge less the substrate's.", "work_of_separation_J_per_m2": "The energy to part the interface into two relaxed slabs, with the film still strained.", "shortest_distance_across_A": "The shortest distance between an atom of the substrate and one of the film.", "interface_dipole_eV": "How far joining raises the film's levels against the substrate's, from where a common vacuum level puts them."}, "search": ["the learned potential PET-MAD, with D3's dispersion, relaxed 32 placings, and has a work of separation of 1.64 J/m² for this one", "SrCaSi ends, before relaxing and in one cell of its face, in Sr, Ca at 1.0 Å, Si₂ at 1.8 Å, Ca at 2.7 Å", "TcP₃ ends, before relaxing and in one cell of its face, in P, Tc at 0.9 Å, P at 1.4 Å, P at 3.0 Å"], "other_endings": [], "bonding": "shortest distance across 2.29 Å (P–Si, the film's atom first); contacts within 1.17 times their covalent radii and 0.7 Å of both atoms' shortest: P–Si 2.2 per nm² at 2.29 Å, P–Ca 4.5 per nm² at 2.84–2.94 Å, P–Sr 6.7 per nm² at 2.86–3.33 Å, Tc–Sr 2.2 per nm² at 3.22 Å, Tc–Ca 2.2 per nm² at 3.36 Å", "structure": {"cell_A": [[4.911, 0.0, 0.0], [0.0, 9.105, 0.0], [0.0, 0.0, 60.48]], "symbols": "Sr Ca Si Si Ca Sr Sr Ca Si Si Ca Sr Sr Ca Si Si Ca Sr Sr Ca Si Si Ca Sr Sr Ca Si Si Ca Sr Sr Ca Si Si Ca Sr P Tc P P P P Tc P P Tc P P P P Tc P P Tc P P P P Tc P P Tc P P P P Tc P P Tc P P P P Tc P P Tc P P P P Tc P P Tc P P P P Tc P P Tc P P P P Tc P P Tc P P P P Tc P", "substrate_atoms": 36, "positions_from_the_learned_potential_A": [[1.23, 7.4, 6.83], [1.22, 3.65, 7.46], [3.68, 5.57, 8.07], [1.23, 0.95, 8.65], [3.68, 8.55, 9.22], [3.68, 2.92, 10.18], [1.23, 6.2, 10.56], [1.23, 0.66, 11.64], [3.68, 8.14, 12.27], [1.23, 3.59, 12.54], [3.68, 5.23, 13.23], [3.68, 1.63, 14.25], [1.23, 7.47, 14.6], [1.23, 3.88, 15.61], [3.68, 5.52, 16.3], [1.23, 0.97, 16.58], [3.68, 8.43, 17.26], [3.68, 2.92, 18.28], [1.23, 6.19, 18.63], [1.23, 0.67, 19.65], [3.68, 8.14, 20.34], [1.23, 3.59, 20.61], [3.68, 5.23, 21.3], [3.68, 1.63, 22.32], [1.23, 7.47, 22.66], [1.23, 3.88, 23.68], [3.68, 5.52, 24.37], [1.23, 0.97, 24.64], [3.68, 8.43, 25.24], [3.69, 2.87, 26.38], [1.24, 6.12, 26.79], [1.21, 0.38, 27.79], [3.66, 8.0, 28.06], [1.19, 3.49, 28.89], [3.81, 5.69, 29.83], [3.75, 1.48, 29.93], [1.04, 8.08, 53.65], [4.41, 6.56, 52.64], [2.7, 8.08, 52.3], [0.38, 6.56, 50.62], [1.87, 8.08, 50.24], [4.41, 6.56, 48.6], [2.76, 8.08, 48.08], [1.14, 6.58, 47.18], [3.6, 8.1, 45.87], [0.31, 6.56, 44.97], [1.95, 8.08, 44.45], [4.29, 6.54, 42.82], [2.8, 8.06, 42.42], [0.22, 6.52, 40.79], [1.87, 8.03, 40.27], [3.49, 6.5, 39.37], [1.04, 8.02, 38.06], [4.33, 6.52, 37.16], [2.68, 8.03, 36.65], [0.34, 6.52, 35.02], [1.83, 8.03, 34.62], [4.41, 6.51, 32.95], [2.71, 8.03, 32.6], [1.18, 6.52, 31.56], [1.04, 2.01, 53.65], [4.41, 0.49, 52.64], [2.7, 2.01, 52.3], [0.38, 0.49, 50.62], [1.87, 2.01, 50.24], [4.41, 0.49, 48.6], [2.76, 2.01, 48.08], [1.14, 0.51, 47.18], [3.6, 2.03, 45.87], [0.31, 0.49, 44.97], [1.95, 2.01, 44.45], [4.29, 0.47, 42.82], [2.8, 1.99, 42.42], [0.22, 0.45, 40.79], [1.87, 1.96, 40.27], [3.49, 0.43, 39.37], [1.04, 1.95, 38.06], [4.33, 0.45, 37.16], [2.68, 1.97, 36.67], [0.34, 0.45, 35.03], [1.82, 1.98, 34.67], [4.4, 0.46, 32.98], [2.71, 1.96, 32.64], [1.19, 0.43, 31.59], [1.04, 5.05, 53.65], [4.41, 3.53, 52.64], [2.7, 5.05, 52.3], [0.38, 3.53, 50.62], [1.87, 5.05, 50.24], [4.41, 3.53, 48.6], [2.76, 5.04, 48.08], [1.14, 3.55, 47.18], [3.6, 5.06, 45.87], [0.31, 3.53, 44.97], [1.95, 5.05, 44.45], [4.29, 3.5, 42.82], [2.8, 5.02, 42.42], [0.22, 3.48, 40.79], [1.87, 5.0, 40.27], [3.49, 3.47, 39.37], [1.04, 4.98, 38.06], [4.33, 3.48, 37.16], [2.68, 4.99, 36.65], [0.31, 3.49, 34.93], [1.83, 4.99, 34.64], [4.46, 3.49, 32.69], [2.73, 5.02, 32.6], [1.44, 3.5, 31.24]], "relaxed_positions_A": [[1.23, 7.4, 6.83], [1.22, 3.65, 7.46], [3.68, 5.57, 8.07], [1.23, 0.95, 8.65], [3.68, 8.55, 9.22], [3.68, 2.92, 10.18], [1.23, 6.2, 10.56], [1.23, 0.66, 11.64], [3.68, 8.14, 12.27], [1.23, 3.59, 12.54], [3.68, 5.23, 13.23], [3.68, 1.63, 14.25], [1.23, 7.47, 14.6], [1.23, 3.88, 15.61], [3.68, 5.52, 16.3], [1.23, 0.97, 16.58], [3.68, 8.43, 17.26], [3.68, 2.92, 18.28], [1.23, 6.19, 18.63], [1.23, 0.67, 19.65], [3.68, 8.14, 20.34], [1.23, 3.59, 20.61], [3.68, 5.23, 21.3], [3.68, 1.63, 22.32], [1.23, 7.47, 22.66], [1.23, 3.88, 23.68], [3.68, 5.52, 24.37], [1.23, 0.97, 24.64], [3.7, 8.39, 25.23], [3.72, 2.87, 26.37], [1.3, 6.09, 26.8], [1.26, 0.39, 27.7], [3.7, 7.95, 28.09], [1.36, 3.42, 28.82], [3.97, 5.56, 29.88], [3.8, 1.35, 30.05], [0.74, 8.11, 53.97], [4.11, 6.59, 52.96], [2.4, 8.11, 52.62], [0.08, 6.59, 50.95], [1.57, 8.11, 50.56], [4.11, 6.59, 48.93], [2.46, 8.11, 48.4], [0.84, 6.61, 47.51], [3.3, 8.13, 46.19], [0.01, 6.59, 45.29], [1.65, 8.11, 44.77], [3.99, 6.57, 43.14], [2.5, 8.09, 42.75], [-0.08, 6.54, 41.12], [1.57, 8.06, 40.59], [3.19, 6.53, 39.7], [0.74, 8.05, 38.38], [4.03, 6.54, 37.48], [2.38, 8.06, 36.96], [0.04, 6.53, 35.33], [1.52, 8.06, 34.92], [4.11, 6.51, 33.29], [2.42, 8.04, 32.89], [0.85, 6.48, 31.89], [0.74, 2.04, 53.97], [4.11, 0.52, 52.96], [2.4, 2.04, 52.62], [0.08, 0.52, 50.95], [1.57, 2.04, 50.56], [4.11, 0.52, 48.93], [2.46, 2.04, 48.4], [0.84, 0.54, 47.51], [3.3, 2.06, 46.19], [0.01, 0.52, 45.29], [1.65, 2.04, 44.77], [3.99, 0.5, 43.14], [2.5, 2.02, 42.75], [-0.08, 0.47, 41.12], [1.57, 1.99, 40.59], [3.19, 0.46, 39.7], [0.74, 1.98, 38.38], [4.03, 0.47, 37.48], [2.38, 1.99, 36.98], [0.02, 0.48, 35.32], [1.53, 1.99, 34.97], [4.06, 0.52, 33.26], [2.38, 2.02, 32.86], [0.89, 0.45, 31.88], [0.74, 5.08, 53.97], [4.11, 3.55, 52.96], [2.4, 5.07, 52.62], [0.08, 3.56, 50.95], [1.57, 5.08, 50.56], [4.11, 3.56, 48.93], [2.46, 5.07, 48.4], [0.84, 3.57, 47.51], [3.3, 5.09, 46.19], [0.01, 3.55, 45.29], [1.65, 5.08, 44.77], [3.99, 3.53, 43.14], [2.5, 5.05, 42.75], [-0.08, 3.51, 41.12], [1.57, 5.03, 40.59], [3.19, 3.5, 39.7], [0.74, 5.01, 38.38], [4.03, 3.51, 37.48], [2.38, 5.02, 36.97], [0.02, 3.51, 35.32], [1.54, 5.02, 34.93], [4.21, 3.48, 33.21], [2.46, 5.04, 32.83], [2.11, 3.57, 30.98]], "largest_force_eV_per_A": 0.065}, "notes_on_the_results": {"warnings": ["The joined cell has next to no gap in r²SCAN, so the offsets depend on how the states there are filled.", "The joined cell has rearranged, moving an atom of P in TcP₃ by 1.6 Å, and another search could end elsewhere."]}, "run_times": ["structure search with the learned potential PET-MAD and D3 (108 atoms): 191 s on 16 vCPUs (AMD EPYC).", "r²SCAN+rVV10 potentials and edges of a bulk crystal in our DFT code, 2 runs (12 to 16 atoms): 4 to 6 s each on 16 vCPUs (AMD EPYC).", "HSE06 band edges of a bulk crystal in our DFT code, 2 runs (12 to 16 atoms): 9 to 11 s each on 16 vCPUs (AMD EPYC).", "r²SCAN+rVV10 relaxation of a slab in our DFT code, 3 runs (36 to 108 atoms): 53 to 1,017 s each on 16 vCPUs (Intel Xeon).", "r²SCAN+rVV10 single point of a slab in our DFT code, 3 runs (36 to 108 atoms): 24 to 193 s each on 16 vCPUs (AMD EPYC, Intel Xeon)."]}